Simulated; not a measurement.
{"material": "P4₂/nmc ZrO₂(001) on P4/nmm BiOI(001)", "family": "junctions of semiconductors and insulators", "design": {"substrate": "BiOI", "film": "ZrO2 P4_2/nmc", "fit": 1}, "method": "One abrupt interface between two stoichiometric slabs in vacuum, at 0 K, with the film strained to the substrate. Indices are on the axes of each space group's standard setting. Each crystal was relaxed beforehand in r²SCAN+rVV10 in VASP. The learned potential PET-MAD ranked its faces and endings, and with D3 chose the arrangement, and but for magnetic metals and some other magnets set the film's thinning and inner displacements and each slab's far face, which DFT holds as they are. r²SCAN+rVV10 in our DFT code (PAW, 480 eV, dipole correction) relaxed up to 6 Å on each side of the interface, and the same atoms of each slab alone, for up to three pairs of endings. The values are those of the pair with the highest work of separation less the cost of its two cuts, which is the potential's less what the bare slabs gain in DFT. Band edges are those of the unstrained bulk crystals in HSE06, plus any spin–orbit shift, lined up by the atoms' potentials in each slab's middle, and followed to the interface along any field there. The spin–orbit shifts of BiOI are HSE06's own, on that build. They're how far the whole zone's edges move, against the mean potential, when the coupling is turned on. The spin–orbit shifts of ZrO₂ are from r²SCAN in VASP.", "check_against_measurements": {"summary": "The valence offsets were compared with published measurements on 103 pairs, whatever face was measured, and the conduction offsets on 40, many of them derived from measured gaps. They were 0.91 and 0.93 eV off (root mean square). Half of the valence offsets were within 0.38 eV, but 19 missed by over 1 eV, and the worst by 3.9 eV. Sorted afterwards, those with a face that is said to be made neutral by a partly filled plane, or with a warning of a field, did no better than predicting no change, and those with a gap of over 6 eV were about 1.2 eV off. The work and the dipole are unchecked. About a fifth of the library was added after this comparison: most of its magnets, ordered alloys and semimetals, every crystal of over 24 atoms, and those with Pr, Nd or a noble gas.", "properties": {"valence offset": {"bar": "missed, with a mean error in a change of 0.92 eV, against a bar of 0.35 and 1.76 for predicting no change", "least_change_taken_as_resolved": "0.95 eV"}, "conduction offset": {"bar": "missed, with a mean error in a change of 0.70 eV, against a bar of 0.35 and 1.42 for predicting no change", "least_change_taken_as_resolved": "0.95 eV"}}}, "warnings": ["Nothing tests how far the two crystals would react in time, or whether this interface could be grown. Other faces, endings or oxygen contents can give very different values."], "caution": "Some of these results are doubtful; see the notes after them.", "substrate": {"formula": "BiOI", "space_group": "P4/nmm", "lattice_lengths_A": [3.995, 3.995, 9.234], "face": "(001)", "cells_in_the_ending": 1, "outer_planes_before_relaxing": "I, Bi at 1.8 Å", "on_the_relaxed_bare_face": "each element's outermost atom lies at a depth of 0.0 Å for I, 1.9 Å for Bi and 3.1 Å for O", "hse06_gap_eV": 1.89, "r2scan_rvv10_gap_without_spin_orbit_coupling_eV": 1.91, "spin_orbit_coupling_included": true, "bare_ionisation_energy_eV": 6.88, "bare_electron_affinity_eV": 4.99}, "film": {"formula": "ZrO2", "space_group": "P4_2/nmc", "lattice_lengths_A": [3.596, 3.596, 5.201], "face": "(001)", "cells_in_the_ending": 1, "outer_planes_before_relaxing": "O, Zr at 1.0 Å, O at 2.1 Å, O at 2.6 Å", "on_the_relaxed_bare_face": "each element's outermost atom lies at a depth of 0.0 Å for O and 0.9 Å for Zr", "note": "The lattice lengths are the unstrained crystal's, and the bare levels the strained film's.", "hse06_gap_eV": 5.69, "r2scan_rvv10_gap_without_spin_orbit_coupling_eV": 4.58, "spin_orbit_coupling_included": true, "bare_ionisation_energy_eV": 8.9, "bare_electron_affinity_eV": 3.21}, "fit": "5 cells of ZrO₂(001) on 4 of BiOI(001), with [2-10] along [100], in 63.8 Å² and 153 atoms; the film is strained by −0.6% and −0.6% in the plane and +0.4% along its normal", "values": {"valence_offset_eV": -1.92, "conduction_offset_eV": 1.89, "work_of_separation_J_per_m2": 0.23, "shortest_distance_across_A": 3.24, "interface_dipole_eV": 0.11, "alignment": "straddling (type I), with the lower conduction edge in BiOI and the higher valence edge in BiOI"}, "standard_errors": {}, "definitions": {"valence_offset_eV": "The film's valence edge less the substrate's.", "conduction_offset_eV": "The film's conduction edge less the substrate's.", "work_of_separation_J_per_m2": "The energy to part the interface into two relaxed slabs, with the film still strained.", "shortest_distance_across_A": "The shortest distance between an atom of the substrate and one of the film.", "interface_dipole_eV": "How far joining raises the film's levels against the substrate's, from where a common vacuum level puts them."}, "search": ["the learned potential PET-MAD, with D3's dispersion, relaxed 32 placings, and has a work of separation of 0.20 J/m² for this one", "BiOI ends, before relaxing and in one cell of its face, in I, Bi at 1.8 Å", "ZrO₂ ends, before relaxing and in one cell of its face, in O, Zr at 1.0 Å, O at 2.1 Å, O at 2.6 Å"], "other_endings": [], "bonding": "shortest distance across 3.24 Å (O–I, the film's atom first); contacts within 1.17 times their covalent radii and 0.7 Å of both atoms' shortest: none", "structure": {"cell_A": [[7.99, 0.0, 0.0], [0.0, 7.99, 0.0], [0.0, 0.0, 50.4]], "symbols": "I Bi O O Bi I I Bi O O Bi I I Bi O O Bi I I Bi O O Bi I I Bi O O Bi I I Bi O O Bi I I Bi O O Bi I I Bi O O Bi I O Zr O O Zr O O Zr O O Zr O O Zr O O Zr O O Zr O O Zr O O Zr O O Zr O O Zr O O Zr O O Zr O O Zr O O Zr O O Zr O O Zr O O Zr O O Zr O O Zr O O Zr O O Zr O O Zr O O Zr O O Zr O O Zr O O Zr O O Zr O O Zr O O Zr O O Zr O O Zr O O Zr O O Zr O O Zr O", "substrate_atoms": 48, "positions_from_the_learned_potential_A": [[2.0, 0.0, 7.17], [7.99, 1.99, 9.03], [7.99, 7.99, 10.25], [2.0, 2.0, 10.25], [2.0, 0.0, 11.47], [0.0, 2.0, 13.31], [2.0, 0.0, 16.41], [0.0, 2.0, 18.25], [0.0, 0.0, 19.47], [2.01, 1.99, 19.47], [2.01, 0.0, 20.69], [0.08, 2.02, 22.51], [2.0, 4.0, 7.17], [7.99, 5.99, 9.03], [7.99, 3.99, 10.25], [2.0, 5.99, 10.25], [2.0, 3.99, 11.47], [0.0, 5.99, 13.31], [2.0, 3.99, 16.41], [0.0, 5.99, 18.25], [0.0, 4.0, 19.47], [2.0, 6.0, 19.47], [2.01, 3.99, 20.7], [7.91, 5.98, 22.51], [5.99, 0.0, 7.17], [3.99, 1.99, 9.03], [3.99, 7.99, 10.25], [5.99, 2.0, 10.25], [5.99, 0.0, 11.47], [3.99, 2.0, 13.31], [5.99, 0.0, 16.41], [3.99, 2.0, 18.25], [4.0, 7.99, 19.48], [6.0, 1.99, 19.47], [5.99, 0.01, 20.69], [4.06, 1.99, 22.57], [5.99, 4.0, 7.17], [3.99, 5.99, 9.03], [3.99, 3.99, 10.25], [5.99, 5.99, 10.25], [5.99, 3.99, 11.47], [3.99, 5.99, 13.31], [5.99, 3.99, 16.41], [3.99, 5.99, 18.25], [4.0, 3.99, 19.47], [5.98, 6.0, 19.47], [5.99, 4.0, 20.69], [3.93, 5.97, 22.57], [6.45, 7.06, 43.23], [7.24, 5.46, 42.27], [0.85, 6.26, 41.32], [6.44, 7.06, 40.6], [0.05, 7.86, 39.62], [0.86, 6.27, 38.61], [6.45, 7.07, 38.01], [7.25, 5.47, 37.0], [0.86, 6.27, 35.95], [6.45, 7.07, 35.43], [0.06, 7.87, 34.38], [0.86, 6.27, 33.34], [6.45, 7.07, 32.82], [7.25, 5.47, 31.77], [0.85, 6.28, 30.75], [6.44, 7.08, 30.15], [0.06, 7.86, 29.15], [0.86, 6.26, 28.17], [6.46, 7.06, 27.44], [7.28, 5.48, 26.48], [0.9, 6.29, 25.56], [0.05, 3.86, 43.23], [0.85, 2.26, 42.27], [2.45, 3.06, 41.32], [0.05, 3.86, 40.6], [1.65, 4.67, 39.62], [2.46, 3.07, 38.61], [0.06, 3.87, 38.01], [0.86, 2.27, 37.0], [2.46, 3.07, 35.95], [0.06, 3.87, 35.43], [1.66, 4.67, 34.38], [2.46, 3.07, 33.34], [0.06, 3.87, 32.82], [0.86, 2.27, 31.77], [2.45, 3.08, 30.75], [0.05, 3.88, 30.15], [1.66, 4.66, 29.15], [2.44, 3.07, 28.16], [0.06, 3.87, 27.42], [0.87, 2.27, 26.49], [2.46, 3.08, 25.53], [3.25, 5.46, 43.23], [4.05, 3.86, 42.27], [5.65, 4.66, 41.32], [3.25, 5.46, 40.6], [4.84, 6.26, 39.62], [5.65, 4.67, 38.61], [3.26, 5.47, 38.01], [4.05, 3.87, 37.0], [5.65, 4.67, 35.95], [3.25, 5.47, 35.43], [4.85, 6.27, 34.38], [5.65, 4.67, 33.34], [3.25, 5.47, 32.82], [4.05, 3.87, 31.77], [5.64, 4.68, 30.75], [3.25, 5.48, 30.15], [4.86, 6.26, 29.15], [5.66, 4.67, 28.15], [3.28, 5.46, 27.43], [4.08, 3.88, 26.47], [5.68, 4.68, 25.52], [4.85, 2.26, 43.23], [5.65, 0.66, 42.27], [7.24, 1.46, 41.32], [4.85, 2.26, 40.6], [6.44, 3.07, 39.62], [7.25, 1.47, 38.61], [4.86, 2.27, 38.01], [5.65, 0.68, 37.0], [7.25, 1.47, 35.95], [4.85, 2.27, 35.43], [6.45, 3.07, 34.38], [7.25, 1.47, 33.34], [4.85, 2.27, 32.82], [5.65, 0.68, 31.77], [7.24, 1.49, 30.75], [4.85, 2.29, 30.15], [6.45, 3.07, 29.15], [7.25, 1.47, 28.17], [4.85, 2.28, 27.44], [5.65, 0.68, 26.52], [7.24, 1.45, 25.56], [1.65, 0.66, 43.23], [2.45, 7.05, 42.27], [4.05, 7.85, 41.32], [1.65, 0.66, 40.6], [3.24, 1.47, 39.62], [4.05, 7.87, 38.61], [1.66, 0.68, 38.01], [2.46, 7.07, 37.0], [4.05, 7.87, 35.95], [1.66, 0.68, 35.43], [3.25, 1.47, 34.38], [4.05, 7.87, 33.34], [1.66, 0.68, 32.82], [2.46, 7.07, 31.77], [4.05, 7.88, 30.75], [1.65, 0.69, 30.15], [3.25, 1.48, 29.15], [4.06, 7.86, 28.16], [1.66, 0.68, 27.44], [2.49, 7.08, 26.51], [4.07, 7.88, 25.53]], "relaxed_positions_A": [[2.0, 0.0, 7.17], [7.99, 1.99, 9.03], [7.99, 7.99, 10.25], [2.0, 2.0, 10.25], [2.0, 0.0, 11.47], [0.0, 2.0, 13.31], [2.0, 0.0, 16.41], [0.0, 2.0, 18.25], [0.0, 0.0, 19.47], [2.01, 1.99, 19.47], [2.0, -0.0, 20.68], [0.06, 2.02, 22.49], [2.0, 4.0, 7.17], [7.99, 5.99, 9.03], [7.99, 3.99, 10.25], [2.0, 5.99, 10.25], [2.0, 3.99, 11.47], [0.0, 5.99, 13.31], [2.0, 3.99, 16.41], [0.0, 5.99, 18.25], [0.0, 4.0, 19.46], [1.99, 6.0, 19.47], [2.0, 3.99, 20.68], [7.93, 5.99, 22.5], [5.99, 0.0, 7.17], [3.99, 1.99, 9.03], [3.99, 7.99, 10.25], [5.99, 2.0, 10.25], [5.99, 0.0, 11.47], [3.99, 2.0, 13.31], [5.99, 0.0, 16.41], [3.99, 2.0, 18.25], [3.99, 7.99, 19.47], [6.0, 1.99, 19.47], [5.99, 0.0, 20.68], [4.05, 1.99, 22.56], [5.99, 4.0, 7.17], [3.99, 5.99, 9.03], [3.99, 3.99, 10.25], [5.99, 5.99, 10.25], [5.99, 3.99, 11.47], [3.99, 5.99, 13.31], [5.99, 3.99, 16.41], [3.99, 5.99, 18.25], [4.0, 3.99, 19.47], [5.98, 6.0, 19.47], [5.99, 4.0, 20.68], [3.94, 5.97, 22.56], [6.45, 7.06, 43.24], [7.24, 5.46, 42.28], [0.85, 6.26, 41.33], [6.44, 7.06, 40.61], [0.05, 7.87, 39.63], [0.86, 6.27, 38.62], [6.45, 7.07, 38.02], [7.25, 5.47, 37.0], [0.86, 6.27, 35.96], [6.45, 7.07, 35.44], [0.06, 7.87, 34.39], [0.86, 6.27, 33.35], [6.45, 7.07, 32.83], [7.25, 5.47, 31.78], [0.86, 6.27, 30.76], [6.45, 7.07, 30.17], [0.06, 7.87, 29.16], [0.87, 6.27, 28.18], [6.46, 7.06, 27.46], [7.27, 5.48, 26.5], [0.89, 6.28, 25.58], [0.05, 3.86, 43.24], [0.85, 2.26, 42.28], [2.45, 3.06, 41.33], [0.05, 3.86, 40.61], [1.65, 4.67, 39.63], [2.46, 3.08, 38.62], [0.06, 3.88, 38.02], [0.86, 2.28, 37.0], [2.46, 3.08, 35.96], [0.06, 3.88, 35.44], [1.66, 4.67, 34.39], [2.46, 3.08, 33.35], [0.06, 3.88, 32.83], [0.86, 2.28, 31.78], [2.46, 3.08, 30.76], [0.06, 3.88, 30.17], [1.66, 4.67, 29.16], [2.45, 3.07, 28.17], [0.06, 3.87, 27.45], [0.87, 2.28, 26.5], [2.45, 3.09, 25.55], [3.25, 5.46, 43.24], [4.05, 3.86, 42.28], [5.65, 4.66, 41.33], [3.25, 5.46, 40.61], [4.84, 6.27, 39.63], [5.65, 4.67, 38.62], [3.26, 5.47, 38.02], [4.05, 3.88, 37.0], [5.65, 4.67, 35.96], [3.25, 5.47, 35.44], [4.85, 6.27, 34.39], [5.65, 4.67, 33.35], [3.25, 5.47, 32.83], [4.05, 3.88, 31.78], [5.65, 4.68, 30.76], [3.25, 5.47, 30.17], [4.86, 6.26, 29.15], [5.66, 4.67, 28.17], [3.28, 5.47, 27.45], [4.07, 3.88, 26.48], [5.68, 4.66, 25.54], [4.85, 2.27, 43.24], [5.65, 0.67, 42.28], [7.24, 1.47, 41.33], [4.85, 2.27, 40.61], [6.44, 3.07, 39.63], [7.25, 1.48, 38.62], [4.86, 2.28, 38.02], [5.65, 0.68, 37.0], [7.25, 1.48, 35.96], [4.85, 2.28, 35.44], [6.45, 3.08, 34.39], [7.25, 1.48, 33.35], [4.85, 2.28, 32.83], [5.65, 0.68, 31.78], [7.25, 1.48, 30.76], [4.85, 2.28, 30.17], [6.45, 3.08, 29.15], [7.24, 1.48, 28.18], [4.85, 2.28, 27.45], [5.65, 0.68, 26.52], [7.25, 1.46, 25.58], [1.65, 0.67, 43.24], [2.45, 7.06, 42.28], [4.05, 7.86, 41.33], [1.65, 0.67, 40.61], [3.24, 1.47, 39.63], [4.05, 7.87, 38.62], [1.66, 0.68, 38.02], [2.46, 7.07, 37.0], [4.05, 7.87, 35.96], [1.66, 0.68, 35.44], [3.25, 1.48, 34.39], [4.05, 7.87, 33.35], [1.66, 0.68, 32.83], [2.46, 7.07, 31.78], [4.05, 7.87, 30.76], [1.66, 0.68, 30.17], [3.25, 1.48, 29.15], [4.06, 7.87, 28.18], [1.66, 0.68, 27.46], [2.48, 7.08, 26.52], [4.06, 7.88, 25.56]], "largest_force_eV_per_A": 0.066}, "notes_on_the_results": {"warnings": ["The comparison with measurements had no search of the whole zone, and took every spin–orbit shift from r²SCAN, so it doesn't test how the edges of BiOI are found here."]}, "run_times": ["structure search with the learned potential PET-MAD and D3 (153 atoms): 266 s on 16 vCPUs (AMD EPYC).", "r²SCAN+rVV10 potentials and edges of a bulk crystal in our DFT code, 2 runs (6 atoms): 4 to 7 s each on 16 vCPUs (AMD EPYC).", "HSE06 band edges of a bulk crystal in our DFT code, 2 runs (6 atoms): 6 to 9 s each on 16 vCPUs (AMD EPYC, Intel Xeon).", "r²SCAN+rVV10 relaxation of a slab in our DFT code, 3 runs (48 to 153 atoms): 22 to 174 s each on 16 vCPUs (Intel Xeon).", "r²SCAN+rVV10 single point of a slab in our DFT code, 3 runs (48 to 153 atoms): 66 to 312 s each on 16 vCPUs (Intel Xeon).", "HSE06 band edges of BiOI, at listed points and over the zone, in our DFT code (6 atoms): 17 s on 16 vCPUs (Intel Xeon).", "HSE06 band edges of BiOI over the zone, without and with spin–orbit coupling, each started from r²SCAN, in our DFT code (6 atoms): 41 s on 16 vCPUs (Intel Xeon).", "HSE06 band edges of ZrO₂, at listed points and over the zone, in our DFT code (6 atoms): 6 s on 16 vCPUs (Intel Xeon)."]}